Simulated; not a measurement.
{"series": "Pairs of Na on a site of Zn with a defect on a site of Zn in zinc-blende ZnS, at the charge -1", "what_changes": "the partner", "about": "These values are gathered from the members' own records, and the series may have further members that aren't given here. A pair of members is compared in the methods that have both. The methods disagree on it if two put it in opposite orders, each by more than any stated margin, and it's otherwise too close to tell if one is within that margin. Signs are counted likewise. A percentage is null where the mean size is within the margin. Agreement between methods doesn't show that they're right.", "quantities": [{"quantity": "the relaxation volume with the Fermi level tied to the valence band's edge, in Å³", "methods_and_checks": ["Plane-wave PAW DFT, from supercells' stresses, with each method on its own lattice. Against measurements, and as a share of their mean size, HSE06 missed the volumes of 12 dopants in Si, Ge, GaAs and diamond by 20% on average, the pressure shifts of 16 levels in Si, Ge, GaAs and InP by 19%, and the traceless dipoles of 6 defects in Si and diamond by 26%, with every clear sign right. Most of those levels' shifts are largely the band's own. No other host was checked, and so no oxide or nitride."], "members": [{"member": "Ag on a site of Zn", "HSE06": 18.6, "DD-r²SCAN": 18.2, "r²SCAN": 18.1}, {"member": "a vacancy of Zn", "HSE06": 4.8, "DD-r²SCAN": 3.4, "r²SCAN": 3.1}], "agreement": {"margin": 0.7, "all methods": {"on_each_member's_sign": {"agree": 2, "disagree": 0}, "on_each_pair's_order": {"agree": 1, "disagree": 0}}, "DD-r²SCAN against HSE06": {"on_each_member's_sign": {"agree": 2, "disagree": 0}, "on_each_pair's_order": {"agree": 1, "disagree": 0}, "mean_difference": -0.9, "mean_absolute_difference_as_percent_of_the_mean_size": 7.7, "mean_absolute_difference_in_changes_between_members_as_percent_of_their_mean_size": 7.2}, "r²SCAN against HSE06": {"on_each_member's_sign": {"agree": 2, "disagree": 0}, "on_each_pair's_order": {"agree": 1, "disagree": 0}, "mean_difference": -1.1, "mean_absolute_difference_as_percent_of_the_mean_size": 9.4, "mean_absolute_difference_in_changes_between_members_as_percent_of_their_mean_size": 8.7}}}]}